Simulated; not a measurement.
{"material": "Fm-3m Al(111) on P6₃/mmc BN(0001)", "family": "metals on semiconductors and insulators", "design": {"substrate": "BN", "film": "Al", "fit": 1}, "method": "One abrupt interface between two stoichiometric slabs in vacuum, at 0 K, with the film strained to the substrate. Indices are on the axes of each space group's standard setting. Each crystal was relaxed beforehand in r²SCAN+rVV10 in VASP. The learned potential PET-MAD ranked its faces and endings, and with D3 chose the arrangement, and but for magnetic metals and some other magnets set the film's thinning and inner displacements and each slab's far face, which DFT holds as they are. r²SCAN+rVV10 in our DFT code (PAW, 480 eV, dipole correction) relaxed up to 6 Å on each side of the interface, and the same atoms of each slab alone, for up to three pairs of endings. The values are those of the pair with the highest work of separation less the cost of its two cuts, which is the potential's less what the bare slabs gain in DFT. Band edges are those of the unstrained bulk crystals in HSE06, plus any spin–orbit shift from r²SCAN in VASP, lined up by the atoms' potentials in each slab's middle, and followed to the interface along any field there.", "check_against_measurements": {"summary": "The barriers were compared with published measurements on 249 pairs, whatever face was measured and with a pair's two barriers related by its measured gap, and were 0.45 eV off for electrons and 0.53 for holes (root mean square), with the largest misses on wide gaps. Their differences between two substrates under one metal beat predicting none, though for electrons only narrowly without the gaps of over 5 eV, but those between two metals on one substrate didn't: they were 0.44 eV off against 0.38, though 70% of those measured at 0.2 eV or more had the right sign. The works were compared with those of 62 pairs, mostly from liquid drops on ceramics or glass and then raised by 28% (the median by which the solid metals' calculated surface energies exceed their liquids' measured surface tensions), and were 0.76 J/m² too high on average, most of all on nitrides, SiC and diamond, and their differences were worse than predicting none (1.04 against 0.54 J/m²). The dipole is unchecked. Where two metals' barriers were calculated to differ by 0.65 eV or more, the measured difference was typically a third of that, so a ranking of metals is the calculation's, and may not hold in real contacts. The 25 electron barriers that were calculated at 0.6 eV or less, with 1.5 eV or more for holes, were 0.5 eV too low on average. About a fifth of the library was added after this comparison: most of its magnets, ordered alloys and semimetals, every crystal of over 24 atoms, and those with Pr, Nd or a noble gas. Eleven electron barriers with those metals, seven of them Cr's, were then 0.77 eV off, or 0.43 without Cr on BN, which was 2.2 eV too low. Three more were stopped unfinished.", "properties": {"electron barrier": {"bar": "missed, with an error in a change of substrate of 0.63 eV, against a bar of 0.40 and 1.31 for predicting no change", "least_change_taken_as_resolved": "0.65 eV"}, "hole barrier": {"bar": "missed, with an error in a change of substrate of 0.80 eV, against a bar of 0.40 and 1.71 for predicting no change", "least_change_taken_as_resolved": "0.8 eV"}}, "failed": {"a barrier's change between two metals on one substrate": "an error of 0.44 eV, against a bar of 0.40 and 0.38 for predicting no change", "work of separation": "an error in a change of 1.04 J/m², against a bar of 0.45 and 0.54 for predicting no change"}}, "known_limit": "Against measurements of liquid metals on crystals with a gap, this method's works of separation did worse than predicting no change. They are those of ideal, clean faces, and can be many times the measured ones, above all on diamond, SiC and nitrides.", "warnings": ["Nothing tests how far the two crystals would react in time, or whether this interface could be grown. Other faces, endings or oxygen contents can give very different values."], "substrate": {"formula": "BN", "space_group": "P6_3/mmc", "lattice_lengths_A": [2.502, 2.502, 6.471], "face": "(0001)", "cells_in_the_ending": 1, "outer_planes_before_relaxing": "BN, BN at 3.2 Å", "on_the_relaxed_bare_face": "each element's outermost atom lies at a depth of 0.0 Å for B and 0.0 Å for N", "hse06_gap_eV": 5.52, "r2scan_rvv10_gap_without_spin_orbit_coupling_eV": 4.72, "spin_orbit_coupling_included": false, "bare_ionisation_energy_eV": 6.58, "bare_electron_affinity_eV": 1.07}, "film": {"formula": "Al", "space_group": "Fm-3m", "lattice_lengths_A": [3.978, 3.978, 3.978], "face": "(111)", "cells_in_the_ending": 1, "outer_planes_before_relaxing": "Al, Al at 2.3 Å", "note": "The lattice lengths are the unstrained crystal's, and the bare levels the strained film's.", "bare_work_function_eV": 4.15}, "fit": "7 cells of Al(111) on 9 of BN(0001), with [12-3] along [11-20], in 48.8 Å² and 150 atoms; the film is strained by +0.9% and +0.9% in the plane and −0.5% along its normal", "values": {"electron_barrier_eV": 2.62, "hole_barrier_eV": 2.89, "work_of_separation_J_per_m2": 0.34, "shortest_distance_across_A": 3.68, "interface_dipole_eV": 0.46}, "standard_errors": {}, "definitions": {"electron_barrier_eV": "The substrate's conduction edge less the Fermi level.", "hole_barrier_eV": "The Fermi level less the substrate's valence edge.", "work_of_separation_J_per_m2": "The energy to part the interface into two relaxed slabs, with the film still strained.", "shortest_distance_across_A": "The shortest distance between an atom of the substrate and one of the film.", "interface_dipole_eV": "How far joining raises the film's levels against the substrate's, from where a common vacuum level puts them."}, "search": ["the learned potential PET-MAD, with D3's dispersion, relaxed 32 placings, and has a work of separation of 0.21 J/m² for this one", "BN ends, before relaxing and in one cell of its face, in BN, BN at 3.2 Å"], "other_endings": [], "bonding": "shortest distance across 3.68 Å (Al–N, the film's atom first); contacts within 1.17 times their covalent radii and 0.7 Å of both atoms' shortest: none", "structure": {"cell_A": [[7.507, 0.0, 0.0], [-3.753, 6.501, 0.0], [0.0, 0.0, 44.8]], "symbols": "B N B N B N B N B N B N B N B N B N B N B N B N B N B N B N B N B N B N B N B N B N B N B N B N B N B N B N B N B N B N B N B N B N B N B N B N B N B N B N B N B N B N B N B N B N B N B N B N B N B N B N B N B N B N Al Al Al Al Al Al Al Al Al Al Al Al Al Al Al Al Al Al Al Al Al Al Al Al Al Al Al Al Al Al Al Al Al Al Al Al Al Al Al Al Al Al", "substrate_atoms": 108, "positions_from_the_learned_potential_A": [[0.02, 1.44, 6.55], [1.27, 0.72, 6.55], [1.24, 0.71, 9.88], [-0.01, 1.44, 9.88], [0.0, 1.44, 13.25], [1.25, 0.72, 13.25], [1.25, 0.72, 16.48], [0.0, 1.44, 16.48], [0.0, 1.44, 19.84], [1.25, 0.72, 19.84], [1.24, 0.71, 23.16], [-0.01, 1.43, 23.16], [-1.23, 3.61, 6.55], [0.02, 2.89, 6.55], [-0.01, 2.88, 9.88], [-1.26, 3.6, 9.88], [-1.25, 3.61, 13.25], [0.0, 2.89, 13.25], [0.0, 2.89, 16.48], [-1.25, 3.61, 16.48], [-1.25, 3.61, 19.84], [0.0, 2.89, 19.84], [-0.01, 2.88, 23.16], [-1.26, 3.6, 23.17], [-2.49, 5.78, 6.55], [-1.23, 5.06, 6.55], [-1.26, 5.05, 9.88], [-2.51, 5.77, 9.88], [-2.5, 5.78, 13.25], [-1.25, 5.06, 13.25], [-1.25, 5.06, 16.48], [-2.5, 5.78, 16.48], [-2.5, 5.78, 19.84], [-1.25, 5.05, 19.84], [-1.26, 5.05, 23.17], [-2.52, 5.77, 23.16], [2.52, 1.44, 6.55], [3.77, 0.72, 6.55], [3.74, 0.71, 9.88], [2.49, 1.44, 9.88], [2.5, 1.44, 13.25], [3.75, 0.72, 13.25], [3.75, 0.72, 16.48], [2.5, 1.44, 16.48], [2.5, 1.44, 19.84], [3.75, 0.72, 19.84], [3.74, 0.71, 23.15], [2.49, 1.43, 23.16], [1.27, 3.61, 6.55], [2.52, 2.89, 6.55], [2.49, 2.88, 9.88], [1.24, 3.6, 9.88], [1.25, 3.61, 13.25], [2.5, 2.89, 13.25], [2.5, 2.89, 16.48], [1.25, 3.61, 16.48], [1.25, 3.61, 19.84], [2.5, 2.89, 19.84], [2.49, 2.88, 23.16], [1.24, 3.6, 23.16], [0.02, 5.78, 6.55], [1.27, 5.06, 6.55], [1.24, 5.05, 9.88], [-0.01, 5.77, 9.88], [0.0, 5.78, 13.25], [1.25, 5.06, 13.25], [1.25, 5.06, 16.48], [0.0, 5.78, 16.48], [0.0, 5.78, 19.84], [1.25, 5.05, 19.84], [1.24, 5.05, 23.15], [-0.01, 5.77, 23.15], [5.02, 1.44, 6.55], [6.27, 0.72, 6.55], [6.25, 0.71, 9.88], [4.99, 1.44, 9.88], [5.0, 1.44, 13.25], [6.26, 0.72, 13.25], [6.26, 0.72, 16.48], [5.0, 1.44, 16.48], [5.0, 1.44, 19.84], [6.26, 0.72, 19.84], [6.24, 0.71, 23.15], [4.99, 1.43, 23.15], [3.77, 3.61, 6.55], [5.02, 2.89, 6.55], [5.0, 2.88, 9.88], [3.74, 3.6, 9.88], [3.75, 3.61, 13.25], [5.0, 2.89, 13.25], [5.0, 2.89, 16.48], [3.75, 3.61, 16.48], [3.75, 3.61, 19.84], [5.01, 2.89, 19.84], [4.99, 2.88, 23.16], [3.74, 3.6, 23.16], [2.52, 5.78, 6.55], [3.77, 5.06, 6.55], [3.74, 5.05, 9.88], [2.49, 5.77, 9.88], [2.5, 5.78, 13.25], [3.75, 5.06, 13.25], [3.75, 5.06, 16.48], [2.5, 5.78, 16.48], [2.5, 5.78, 19.84], [3.75, 5.05, 19.84], [3.74, 5.05, 23.16], [2.49, 5.77, 23.15], [1.75, 0.44, 38.25], [-1.46, 5.4, 35.94], [3.36, 0.14, 33.66], [1.75, 0.45, 31.37], [-1.47, 5.4, 29.09], [3.36, 0.14, 26.79], [-0.39, 2.3, 38.25], [0.15, 0.76, 35.94], [1.21, 2.0, 33.66], [-0.39, 2.31, 31.37], [0.14, 0.76, 29.09], [1.22, 2.0, 26.79], [2.83, 6.01, 38.25], [3.36, 4.47, 35.94], [-3.07, 5.71, 33.66], [2.82, 6.02, 31.37], [3.36, 4.47, 29.09], [-3.07, 5.72, 26.78], [4.97, 4.15, 38.25], [5.51, 2.61, 35.94], [-0.93, 3.86, 33.66], [4.97, 4.17, 31.37], [5.5, 2.62, 29.09], [-0.93, 3.86, 26.78], [4.43, 1.37, 38.25], [1.22, 6.33, 35.94], [6.04, 1.07, 33.66], [4.43, 1.38, 31.37], [1.22, 6.33, 29.09], [6.04, 1.08, 26.79], [0.14, 5.08, 38.25], [0.68, 3.54, 35.94], [1.75, 4.78, 33.66], [0.14, 5.09, 31.37], [0.68, 3.55, 29.09], [1.75, 4.79, 26.79], [2.29, 3.23, 38.25], [2.83, 1.68, 35.94], [3.9, 2.93, 33.66], [2.29, 3.24, 31.37], [2.82, 1.69, 29.09], [3.89, 2.93, 26.78]], "relaxed_positions_A": [[0.02, 1.44, 6.55], [1.27, 0.72, 6.55], [1.24, 0.71, 9.88], [-0.01, 1.44, 9.88], [0.0, 1.44, 13.25], [1.25, 0.72, 13.25], [1.25, 0.72, 16.48], [0.0, 1.44, 16.48], [-0.0, 1.44, 19.82], [1.25, 0.72, 19.82], [1.24, 0.71, 23.12], [-0.01, 1.43, 23.12], [-1.23, 3.61, 6.55], [0.02, 2.89, 6.55], [-0.01, 2.88, 9.88], [-1.26, 3.6, 9.88], [-1.25, 3.61, 13.25], [0.0, 2.89, 13.25], [0.0, 2.89, 16.48], [-1.25, 3.61, 16.48], [-1.25, 3.61, 19.82], [-0.0, 2.89, 19.82], [-0.01, 2.88, 23.12], [-1.26, 3.6, 23.13], [-2.49, 5.78, 6.55], [-1.23, 5.06, 6.55], [-1.26, 5.05, 9.88], [-2.51, 5.77, 9.88], [-2.5, 5.78, 13.25], [-1.25, 5.06, 13.25], [-1.25, 5.06, 16.48], [-2.5, 5.78, 16.48], [-2.5, 5.78, 19.82], [-1.25, 5.05, 19.82], [-1.26, 5.05, 23.13], [-2.51, 5.77, 23.13], [2.52, 1.44, 6.55], [3.77, 0.72, 6.55], [3.74, 0.71, 9.88], [2.49, 1.44, 9.88], [2.5, 1.44, 13.25], [3.75, 0.72, 13.25], [3.75, 0.72, 16.48], [2.5, 1.44, 16.48], [2.5, 1.44, 19.82], [3.75, 0.72, 19.82], [3.74, 0.71, 23.12], [2.49, 1.43, 23.12], [1.27, 3.61, 6.55], [2.52, 2.89, 6.55], [2.49, 2.88, 9.88], [1.24, 3.6, 9.88], [1.25, 3.61, 13.25], [2.5, 2.89, 13.25], [2.5, 2.89, 16.48], [1.25, 3.61, 16.48], [1.25, 3.61, 19.82], [2.5, 2.89, 19.82], [2.49, 2.88, 23.12], [1.24, 3.6, 23.12], [0.02, 5.78, 6.55], [1.27, 5.06, 6.55], [1.24, 5.05, 9.88], [-0.01, 5.77, 9.88], [0.0, 5.78, 13.25], [1.25, 5.06, 13.25], [1.25, 5.06, 16.48], [0.0, 5.78, 16.48], [-0.0, 5.78, 19.82], [1.25, 5.05, 19.82], [1.24, 5.05, 23.12], [-0.01, 5.77, 23.12], [5.02, 1.44, 6.55], [6.27, 0.72, 6.55], [6.25, 0.71, 9.88], [4.99, 1.44, 9.88], [5.0, 1.44, 13.25], [6.26, 0.72, 13.25], [6.26, 0.72, 16.48], [5.0, 1.44, 16.48], [5.0, 1.44, 19.82], [6.26, 0.72, 19.82], [6.24, 0.71, 23.12], [4.99, 1.43, 23.12], [3.77, 3.61, 6.55], [5.02, 2.89, 6.55], [5.0, 2.88, 9.88], [3.74, 3.6, 9.88], [3.75, 3.61, 13.25], [5.0, 2.89, 13.25], [5.0, 2.89, 16.48], [3.75, 3.61, 16.48], [3.75, 3.61, 19.82], [5.0, 2.89, 19.82], [4.99, 2.88, 23.13], [3.74, 3.6, 23.13], [2.52, 5.78, 6.55], [3.77, 5.06, 6.55], [3.74, 5.05, 9.88], [2.49, 5.77, 9.88], [2.5, 5.78, 13.25], [3.75, 5.06, 13.25], [3.75, 5.06, 16.48], [2.5, 5.78, 16.48], [2.5, 5.78, 19.82], [3.75, 5.05, 19.82], [3.74, 5.05, 23.13], [2.49, 5.77, 23.12], [1.73, 0.45, 38.3], [-1.49, 5.41, 36.0], [3.34, 0.16, 33.72], [1.73, 0.47, 31.43], [-1.47, 5.4, 29.11], [3.37, 0.14, 26.79], [-0.42, 2.31, 38.3], [0.12, 0.77, 36.0], [1.19, 2.01, 33.72], [-0.42, 2.32, 31.43], [0.13, 0.76, 29.11], [1.23, 2.0, 26.79], [2.8, 6.03, 38.3], [3.34, 4.49, 36.0], [-3.1, 5.73, 33.72], [2.8, 6.04, 31.43], [3.35, 4.48, 29.11], [-3.06, 5.71, 26.79], [4.95, 4.17, 38.3], [5.48, 2.63, 36.0], [-0.95, 3.87, 33.72], [4.94, 4.18, 31.43], [5.5, 2.62, 29.11], [-0.92, 3.85, 26.79], [4.41, 1.38, 38.3], [1.19, 6.34, 36.0], [6.02, 1.08, 33.72], [4.41, 1.39, 31.43], [1.21, 6.33, 29.11], [6.05, 1.07, 26.79], [0.12, 5.1, 38.3], [0.66, 3.56, 36.0], [1.73, 4.8, 33.72], [0.12, 5.11, 31.43], [0.67, 3.55, 29.11], [1.76, 4.78, 26.79], [2.27, 3.24, 38.3], [2.8, 1.7, 36.0], [3.87, 2.94, 33.72], [2.26, 3.25, 31.43], [2.82, 1.69, 29.11], [3.91, 2.93, 26.79]], "largest_force_eV_per_A": 0.017}, "run_times": ["structure search with the learned potential PET-MAD and D3 (150 atoms): 477 s on 16 vCPUs (AMD EPYC).", "r²SCAN+rVV10 potentials and edges of a bulk crystal in our DFT code (4 atoms): 3 s on 16 vCPUs (AMD EPYC).", "HSE06 band edges of a bulk crystal in our DFT code (4 atoms): 4 s on 16 vCPUs (AMD EPYC).", "r²SCAN+rVV10 relaxation of a slab in our DFT code, 3 runs (42 to 150 atoms): 44 to 130 s each on 16 vCPUs (AMD EPYC, Intel Xeon).", "r²SCAN+rVV10 single point of a slab in our DFT code, 3 runs (42 to 150 atoms): 26 to 796 s each on 16 vCPUs (AMD EPYC, Intel Xeon)."]}